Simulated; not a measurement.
{"formula": "FrAcSe2", "space_group": "R-3m", "property": "effective masses", "method": {"name": "r²SCAN+rVV10 without spin–orbit coupling or phonons, as the bare bands' conductivity masses, averaged over each edge's carriers at 300 K", "program": "The DFT code and BoltzTraP2 26.3.1", "known_error": "In our tests against HSE06 with spin–orbit coupling, r²SCAN's mean masses were 8% off for the electrons of 12 semiconductors and 13% off for the holes of nine, which were mostly too light."}, "notes": ["A carrier's mass is the harmonic mean over directions.", "The distance to the next band is the least at one k-point, among the states within 0.1 eV of the edge.", "Spin–orbit coupling on its heavy atoms can change the masses markedly.", "Coordinates of k are in the reciprocal axes of the conventional cell.", "The remaining notes are on the crystal's structure and ground state.", "Nearly all the compounds of Fr from which the hull is built are copies of like elements' compounds, so a missing competing phase is likelier than usual.", "The gap in r²SCAN+rVV10 is typically 20 to 30% too narrow, by our tests.", "With spin–orbit coupling a gap in r²SCAN+rVV10 is usually too narrow, so it needn't be nearer the real one than the gap without."], "caution": "Some of these results are doubtful; see the notes after them.", "values": {"electron_mass_mₑ": 0.51, "electron_masses_by_direction_mₑ": {"in the ab plane": 0.49, "along c": 0.57}, "electron_density_of_states_mass_mₑ": 1.2, "effective_density_of_conduction_states_at_300_K_per_cm3": 3.4e+19, "conduction_bottom_at": "zone-boundary point k = (0, 0.5, 1)", "distance_to_the_next_conduction_band_eV": 2.12, "hole_mass_mₑ": 1.5, "hole_masses_by_direction_mₑ": {"in the ab plane": 1.3, "along c": 1.8}, "hole_density_of_states_mass_mₑ": 5.5, "effective_density_of_valence_states_at_300_K_per_cm3": 3.2e+20, "valence_top_at": "near k = (0.26, 0.01, 0.94)", "distance_to_the_next_valence_band_eV": 0.0}, "structure": {"cell": {"a": 4.605, "c": 25.56}, "sites": [["Fr", "3a", 0, 0, 0], ["Ac", "3b", 0, 0, 0.5], ["Se", "6c", 0, 0, 0.2314]], "relaxed_in": "r²SCAN+rVV10", "starting_structure": "a guess, made by putting other elements into another crystal's structure, with its cell estimated from like compounds, by learned potentials and a fit to DFT's volumes"}, "ground_state": {"method": "r²SCAN+rVV10", "program": "dft", "energy_above_hull_meV_per_atom": 0, "magnetic_order": "none"}, "notes_on_the_results": {"notes": ["HSE06 puts the valence top at Γ, so the holes' masses may differ from these.", "With spin–orbit coupling the valence top is at Γ, so the holes' masses may differ from these."]}, "run_times": {"this_property": ["r²SCAN+rVV10 single point with band energies, 4 runs (4 atoms, 64 k-points): from 16 s (bands at 1 k-point) to 73 s (bands at 254 k-points) on 4 vCPUs (Intel Xeon), summing to 3.0 min.", "r²SCAN+rVV10 single point with band energies, 3 runs (4 atoms, 64 k-points): from 11 s (bands at 274 k-points) to 23 s (bands at 320 k-points) on 16 vCPUs (Intel Xeon), summing to 49 s.", "BoltzTraP2, band interpolation and Boltzmann transport (4 atoms, 4 bands, 709 irreducible k-points): 38 s on 4 vCPUs (AMD EPYC).", "Together these used 28 vCPU-minutes."]}}